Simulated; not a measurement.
{"series": "Thermal ALD on tetragonal MoSi₂(112) from MoCl5", "what_changes": "the co-reactant", "about": "These values are gathered from the members' own records, and the series may have further members that aren't given here. A pair of members is compared in the methods that have both. The methods disagree on it if two put it in opposite orders, each by more than any stated margin, and it's otherwise too close to tell if one is within that margin. Signs are counted likewise. A percentage is null where the mean size is within the margin. Agreement between methods doesn't show that they're right.", "quantities": [{"quantity": "the width of the film's window of self-limited growth up to 400 °C, in K (25 for each temperature in it)", "methods_and_checks": ["Our own mean-field simulations of thermal ALD on one face of the film, every 25 °C from 50 to 650 °C, with rate constants from plane-wave DFT: rev-vdW-DF2's structures and vibrations, and each functional's single points. Doses are 10 Pa of the precursor for 2 s and 100 Pa of each co-reactant for 10 s. optB88-vdW is close kin to rev-vdW-DF2, and RPBE has no dispersion, which can give a molecule a false barrier to landing. The model has only the film's own surface and buries free carbon only where a quantity says so, so it can miss the decomposition that ends a real window. It assumes that by-products never return, so that an uphill cycle can run, that a dose of Si or B limits itself, and that just one layer of a compound film can react in a cycle, and mixes freely. It also assumes that H and a co-reactant's own species don't crowd the precursor's, though in DFT's layers they do. Many windows rest on that, so a note gives rev-vdW-DF2's value with shared crowding where it differs. Each cycle has its own list of steps, whose choice can change a carbon-bearing precursor's growth hundreds of times, and decide whether there is any. A full layer can jam, since a step's products need their whole size in it, which can give a false lack of growth. Growth can be very sensitive to those sizes: making one residue 7% smaller cut one cycle's a hundredfold, and giving fragments that differ only in H their own sizes, in place of one, moved some onsets by over 200 K, in several functionals alike. Growth counts as the film's where it's near its composition, the precursor doesn't go on depositing with its residues, and no one foreign solid stays favoured, with over one atom a nm² of its foreign elements on the face, through all the doses (in unlimited growth, the precursor's) of the last cycle, or of most of the last ones where they swing. One usually is after some dose, so a real film may be impure. Growth doesn't count as self-limited where a longer dose of the precursor, or of a co-reactant with Al or Zn, was found to raise the deposit steeply, to several layers. All four functionals put every checked deposition from a halide, a carbonyl or RuO4 too far uphill, by about half of its enthalpy's mean size, so a lack of growth, or etching, may be false even where they agree. This model missed our pass mark against published processes (70% of each outcome right, and temperatures within 50 K, better than guessing their median and 75% in order). So did an earlier version, whose cases guided its changes. It ran at its own doses, on flat faces, and is fitted to no case, but wasn't built blind to any. Growth counted, self-limited or not, at any temperature that the paper tried, unless one foreign solid stayed favoured. The figures are rev-vdW-DF2's. Its new cases are too few for a pass. Of 6 processes that grew the metal, it grew it in 3, but all of those are just old cases with one more dose. In 6 that grew an oxide or a nitride, it grew no metal, but nothing else either. For 7 precursors, its temperatures of decomposition were a mean 219 K from the published ones (42% of the absolute temperature; +162 K with its sign), or 120 K (23%; +40 K) if their carbon can become graphite, against 85 K for guessing their median. Many of the published ones are only upper bounds, and one is disputed. On the old cases, which are no test of the changes, it grew the metal in 19 of the 24 that did (RPBE in 4, and rev-vdW-DF2 in 2 if every adsorbate crowds every other), and wrongly in 3 of the 11 that didn't. It was off by 78 K (16%; +58 K) in 18 lowest reported temperatures of growth, against 47 K for guessing, and by 267 K (50%; +255 K) in 8 of decomposition, or 126 K (24%; +37 K) with graphite, against 86 K. Temperatures outside 50 to 650 °C count as those ends, and without graphite 9 of the 15 precursors didn't decompose below 650 °C. Most of the processes that grew the metal burn the ligands of Ru, Rh or Ir, and none confirms the model's growth from a chloride, or of a silicide or an aluminide. The model also missed our pass mark on published processes for Co, Cu, Ni, Pt, W and four nitrides, with no silicide or aluminide among them. They were listed beforehand, but the model was then changed after runs on closely related cycles, and a few weren't calculated. In rev-vdW-DF2 it grew the metal in 13 of 15 that did (7 if every adsorbate crowds every other, and 4 in RPBE), though two of those were only a Cu precursor's own decomposition. The count stayed at 13 until more of nitrogen's steps were added, which made it 14, but that came after these results had been seen, so the gain is no test. It grew the metal in just 2 of 12 more that had been set aside as poorer tests. It grew a conducting nitride in 2 of 10 that did, and only from 450 °C. Of 28 that gave an oxide, another nitride or nothing, it wrongly grew the conductor in 11 (4 with that crowding), and nothing in 14. With O₂ or O₃ as the only co-reactant, all 12 processes of Co, Cu, Ni and W really gave oxides, but it gave the metal in 7. It was off by a mean 122 K (23% of the absolute temperature; +89 K with its sign) in 11 lowest reported temperatures of growth, most of all on the nitrides, against 79 K for guessing their median. In 11 temperatures of decomposition, many only bounds and none on Cu or Ni, it was off by 264 K (51%; +264 K), or 135 K (26%; +84 K) with graphite, against 66 K. Those figures count as 650 °C the 2 that didn't grow below that, and the 7 that didn't decompose (1 with graphite)."], "members": [{"member": "Si2Cl6 and then H2", "note": "In rev-vdW-DF2 at 200 to 400 °C a dose converts or removes nearly all of the main solid in the one layer within reach, so with a deeper reach it might go on. Near or below the simulated amounts of Cl*, DFT's layers rebuild the face or react, so their saturation is unsure, and a real face may go on reacting.", "rev-vdW-DF2": 0.0, "r²SCAN+rVV10": 0.0, "optB88-vdW": 0.0, "RPBE": 0.0}, {"member": "Si2H6", "note": "In rev-vdW-DF2 at 200 to 400 °C a dose converts or removes nearly all of the main solid in the one layer within reach, so with a deeper reach it might go on. Near or below the simulated amounts of Cl* and Si*, DFT's layers rebuild the face or react, so their saturation is unsure, and a real face may go on reacting.", "rev-vdW-DF2": 0.0, "r²SCAN+rVV10": 0.0, "optB88-vdW": 0.0, "RPBE": 0.0}, {"member": "Si3H8", "note": "In rev-vdW-DF2 at 200 to 400 °C a dose converts or removes nearly all of the main solid in the one layer within reach, so with a deeper reach it might go on. Near or below the simulated amounts of Cl* and Si*, DFT's layers rebuild the face or react, so their saturation is unsure, and a real face may go on reacting.", "rev-vdW-DF2": 0.0, "r²SCAN+rVV10": 0.0, "optB88-vdW": 0.0, "RPBE": 0.0}, {"member": "SiCl4 and then H2", "note": "In rev-vdW-DF2 at 200 to 400 °C a dose converts or removes nearly all of the main solid in the one layer within reach, so with a deeper reach it might go on. Near or below the simulated amounts of Cl*, DFT's layers rebuild the face or react, so their saturation is unsure, and a real face may go on reacting.", "rev-vdW-DF2": 0.0, "r²SCAN+rVV10": 0.0, "optB88-vdW": 0.0, "RPBE": 0.0}, {"member": "SiH2I2", "note": "In rev-vdW-DF2 at 200 to 400 °C a dose converts or removes nearly all of the main solid in the one layer within reach, so with a deeper reach it might go on. Near or below the simulated amounts of Cl* and Si*, DFT's layers rebuild the face or react, so their saturation is unsure, and a real face may go on reacting.", "rev-vdW-DF2": 0.0, "r²SCAN+rVV10": 0.0, "optB88-vdW": 0.0, "RPBE": 0.0}, {"member": "SiH3CH3", "note": "In rev-vdW-DF2 at 200 to 400 °C a dose converts or removes nearly all of the main solid in the one layer within reach, so with a deeper reach it might go on. Near or below the simulated amounts of CHC*, Cl* and Si*, DFT's layers rebuild the face or react, so their saturation is unsure, and a real face may go on reacting.", "rev-vdW-DF2": 0.0, "r²SCAN+rVV10": 0.0, "optB88-vdW": 0.0, "RPBE": 0.0}, {"member": "SiH3Cl", "note": "In rev-vdW-DF2 at 200 to 400 °C a dose converts or removes nearly all of the main solid in the one layer within reach, so with a deeper reach it might go on. Near or below the simulated amounts of Cl* and Si*, DFT's layers rebuild the face or react, so their saturation is unsure, and a real face may go on reacting.", "rev-vdW-DF2": 0.0, "r²SCAN+rVV10": 0.0, "optB88-vdW": 0.0, "RPBE": 0.0}, {"member": "SiH3N(CH3)2", "note": "At 225 °C in rev-vdW-DF2 the cycles don't settle, but swing, and their mean is given. Such swings need the model's uniform layer, and may not be real. In rev-vdW-DF2 at 200 to 400 °C a dose converts or removes nearly all of the main solid in the one layer within reach, so with a deeper reach it might go on. Near or below the simulated amounts of Cl* and Si*, DFT's layers rebuild the face or react, so their saturation is unsure, and a real face may go on reacting.", "rev-vdW-DF2": 0.0, "r²SCAN+rVV10": 0.0, "optB88-vdW": 0.0, "RPBE": 0.0}, {"member": "SiH4", "note": "In rev-vdW-DF2 at 200 to 400 °C a dose converts or removes nearly all of the main solid in the one layer within reach, so with a deeper reach it might go on. Near or below the simulated amounts of Cl* and Si*, DFT's layers rebuild the face or react, so their saturation is unsure, and a real face may go on reacting.", "rev-vdW-DF2": 0.0, "r²SCAN+rVV10": 0.0, "optB88-vdW": 0.0, "RPBE": 0.0}, {"member": "SiH4 and then H2", "note": "In rev-vdW-DF2 at 200 to 400 °C a dose converts or removes nearly all of the main solid in the one layer within reach, so with a deeper reach it might go on. Near or below the simulated amounts of Cl* and Si*, DFT's layers rebuild the face or react, so their saturation is unsure, and a real face may go on reacting.", "rev-vdW-DF2": 0.0, "r²SCAN+rVV10": 0.0, "optB88-vdW": 0.0, "RPBE": 0.0}, {"member": "SiHCl3 and then H2", "note": "In rev-vdW-DF2 at 200 to 400 °C a dose converts or removes nearly all of the main solid in the one layer within reach, so with a deeper reach it might go on. Near or below the simulated amounts of Cl*, DFT's layers rebuild the face or react, so their saturation is unsure, and a real face may go on reacting.", "rev-vdW-DF2": 0.0, "r²SCAN+rVV10": 0.0, "optB88-vdW": 0.0, "RPBE": 0.0}], "agreement": {"margin": 25.0, "all methods but RPBE": {"on_each_member's_sign": {"agree": 0, "disagree": 0, "too_close_to_tell": 11}, "on_each_pair's_order": {"agree": 0, "disagree": 0, "too_close_to_tell": 55}}, "all methods": {"on_each_member's_sign": {"agree": 0, "disagree": 0, "too_close_to_tell": 11}, "on_each_pair's_order": {"agree": 0, "disagree": 0, "too_close_to_tell": 55}}, "r²SCAN+rVV10 against rev-vdW-DF2": {"on_each_member's_sign": {"agree": 0, "disagree": 0, "too_close_to_tell": 11}, "on_each_pair's_order": {"agree": 0, "disagree": 0, "too_close_to_tell": 55}, "mean_difference": 0.0, "mean_absolute_difference_as_percent_of_the_mean_size": null, "mean_absolute_difference_in_changes_between_members_as_percent_of_their_mean_size": null}, "optB88-vdW against rev-vdW-DF2": {"on_each_member's_sign": {"agree": 0, "disagree": 0, "too_close_to_tell": 11}, "on_each_pair's_order": {"agree": 0, "disagree": 0, "too_close_to_tell": 55}, "mean_difference": 0.0, "mean_absolute_difference_as_percent_of_the_mean_size": null, "mean_absolute_difference_in_changes_between_members_as_percent_of_their_mean_size": null}, "RPBE against rev-vdW-DF2": {"on_each_member's_sign": {"agree": 0, "disagree": 0, "too_close_to_tell": 11}, "on_each_pair's_order": {"agree": 0, "disagree": 0, "too_close_to_tell": 55}, "mean_difference": 0.0, "mean_absolute_difference_as_percent_of_the_mean_size": null, "mean_absolute_difference_in_changes_between_members_as_percent_of_their_mean_size": null}}}]}